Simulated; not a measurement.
{"material": "Pm-3n Cr₃Si(100) on P4₃2₁2 ZnP₂(001)", "family": "metals on semiconductors and insulators", "design": {"substrate": "ZnP2", "film": "Cr3Si", "fit": 1}, "method": "One abrupt interface between two stoichiometric slabs in vacuum, at 0 K, with the film strained to the substrate. Indices are on the axes of each space group's standard setting. Each crystal was relaxed beforehand in r²SCAN+rVV10 in VASP. The learned potential PET-MAD ranked its faces and endings, and with D3 chose the arrangement, and but for magnetic metals and some other magnets set the film's thinning and inner displacements and each slab's far face, which DFT holds as they are. r²SCAN+rVV10 in our DFT code (PAW, 480 eV, dipole correction) relaxed up to 6 Å on each side of the interface, and the same atoms of each slab alone, for up to three pairs of endings. The values are those of the pair with the highest work of separation less the cost of its two cuts, which is the potential's less what the bare slabs gain in DFT. Band edges are those of the unstrained bulk crystals in HSE06, plus any spin–orbit shift from r²SCAN in VASP, lined up by the atoms' potentials in each slab's middle, and followed to the interface along any field there.", "check_against_measurements": {"summary": "The barriers were compared with published measurements on 249 pairs, whatever face was measured and with a pair's two barriers related by its measured gap, and were 0.45 eV off for electrons and 0.53 for holes (root mean square), with the largest misses on wide gaps. Their differences between two substrates under one metal beat predicting none, though for electrons only narrowly without the gaps of over 5 eV, but those between two metals on one substrate didn't: they were 0.44 eV off against 0.38, though 70% of those measured at 0.2 eV or more had the right sign. The works were compared with those of 62 pairs, mostly from liquid drops on ceramics or glass and then raised by 28% (the median by which the solid metals' calculated surface energies exceed their liquids' measured surface tensions), and were 0.76 J/m² too high on average, most of all on nitrides, SiC and diamond, and their differences were worse than predicting none (1.04 against 0.54 J/m²). The dipole is unchecked. Where two metals' barriers were calculated to differ by 0.65 eV or more, the measured difference was typically a third of that, so a ranking of metals is the calculation's, and may not hold in real contacts. The 25 electron barriers that were calculated at 0.6 eV or less, with 1.5 eV or more for holes, were 0.5 eV too low on average. About a fifth of the library was added after this comparison: most of its magnets, ordered alloys and semimetals, every crystal of over 24 atoms, and those with Pr, Nd or a noble gas. Eleven electron barriers with those metals, seven of them Cr's, were then 0.77 eV off, or 0.43 without Cr on BN, which was 2.2 eV too low. Three more were stopped unfinished.", "properties": {"electron barrier": {"bar": "missed, with an error in a change of substrate of 0.63 eV, against a bar of 0.40 and 1.31 for predicting no change", "least_change_taken_as_resolved": "0.65 eV"}, "hole barrier": {"bar": "missed, with an error in a change of substrate of 0.80 eV, against a bar of 0.40 and 1.71 for predicting no change", "least_change_taken_as_resolved": "0.8 eV"}}, "failed": {"a barrier's change between two metals on one substrate": "an error of 0.44 eV, against a bar of 0.40 and 0.38 for predicting no change", "work of separation": "an error in a change of 1.04 J/m², against a bar of 0.45 and 0.54 for predicting no change"}}, "known_limit": "Against measurements of liquid metals on crystals with a gap, this method's works of separation did worse than predicting no change. They are those of ideal, clean faces, and can be many times the measured ones, above all on diamond, SiC and nitrides.", "warnings": ["Nothing tests how far the two crystals would react in time, or whether this interface could be grown. Other faces, endings or oxygen contents can give very different values."], "caution": "Some of these results are doubtful; see the notes after them.", "substrate": {"formula": "ZnP2", "space_group": "P4_32_12", "lattice_lengths_A": [5.037, 5.037, 18.366], "face": "(001)", "cells_in_the_ending": 1, "outer_planes_before_relaxing": "ZnP, P₂ at 1.4 Å, ZnP at 2.7 Å", "on_the_relaxed_bare_face": "each element's outermost atom lies at a depth of 0.0 Å for P and 0.4 Å for Zn", "hse06_gap_eV": 2.12, "r2scan_rvv10_gap_without_spin_orbit_coupling_eV": 1.59, "spin_orbit_coupling_included": true, "bare_ionisation_energy_eV": 5.39, "bare_electron_affinity_eV": 3.26}, "film": {"formula": "Cr3Si", "space_group": "Pm-3n", "lattice_lengths_A": [4.466, 4.466, 4.466], "face": "(100)", "cells_in_the_ending": 1, "outer_planes_before_relaxing": "Cr, Cr₂Si at 1.1 Å, Cr at 2.2 Å", "on_the_relaxed_bare_face": "each element's outermost atom lies at a depth of 0.0 Å for Cr and 0.8 Å for Si", "note": "The lattice lengths are the unstrained crystal's, and the bare levels the strained film's.", "bare_work_function_eV": 4.14}, "fit": "5 cells of Cr₃Si(100) on 4 of ZnP₂(001), with [012] along [100], in 101.5 Å² and 216 atoms; the film is strained by +0.9% and +0.9% in the plane and −0.3% along its normal", "values": {"electron_barrier_eV": 0.96, "hole_barrier_eV": 1.16, "work_of_separation_J_per_m2": 2.45, "shortest_distance_across_A": 2.28, "interface_dipole_eV": -0.09}, "standard_errors": {}, "definitions": {"electron_barrier_eV": "The substrate's conduction edge less the Fermi level.", "hole_barrier_eV": "The Fermi level less the substrate's valence edge.", "work_of_separation_J_per_m2": "The energy to part the interface into two relaxed slabs, with the film still strained.", "shortest_distance_across_A": "The shortest distance between an atom of the substrate and one of the film.", "interface_dipole_eV": "How far joining raises the film's levels against the substrate's, from where a common vacuum level puts them."}, "search": ["the learned potential PET-MAD, with D3's dispersion, relaxed 64 placings of 2 pairs of endings, and has a work of separation of 2.46 J/m² for this one", "ZnP₂ ends, before relaxing and in one cell of its face, in ZnP, P₂ at 1.4 Å, ZnP at 2.7 Å", "Cr₃Si ends, before relaxing and in one cell of its face, in Cr, Cr₂Si at 1.1 Å, Cr at 2.2 Å"], "other_endings": ["in the same DFT with Cr₃Si ending in Cr₂Si, Cr at 1.1 Å, Cr₂Si at 2.2 Å, which ranks 0.63 J/m² behind: electron barrier 0.99 eV, hole barrier 1.14 eV, dipole +0.52 eV and work of separation 1.89 J/m², with a bare work function of 4.77 eV for Cr₃Si and Cr–P nearest across (its joined cell's furthest atom, of P, moved 1.91 Å; less sure, for a rearranged joined cell and the start of a reaction or of mixing)"], "bonding": "shortest distance across 2.28 Å (Cr–P, the film's atom first); contacts within 1.17 times their covalent radii and 0.7 Å of both atoms' shortest: Cr–P 17.7 per nm² at 2.28–2.87 Å, Si–P 1.0 per nm² at 2.42 Å, Si–Zn 3.0 per nm² at 2.42–2.57 Å, Cr–Zn 15.8 per nm² at 2.49–2.94 Å", "structure": {"cell_A": [[10.073, 0.0, 0.0], [0.0, 10.073, 0.0], [0.0, 0.0, 43.2]], "symbols": "Zn P P P P Zn Zn P P P P Zn Zn P P P P Zn Zn P P P P Zn Zn P P P P Zn Zn P P P P Zn Zn P P P P Zn Zn P P P P Zn Zn P P P P Zn Zn P P P P Zn Zn P P P P Zn Zn P P P P Zn Zn P P P P Zn Zn P P P P Zn Zn P P P P Zn Zn P P P P Zn Cr Cr Si Cr Cr Cr Si Cr Cr Cr Si Cr Cr Cr Si Cr Cr Cr Si Cr Cr Cr Si Cr Cr Cr Si Cr Cr Cr Si Cr Cr Cr Si Cr Cr Cr Si Cr Cr Cr Si Cr Cr Cr Si Cr Cr Cr Si Cr Cr Cr Si Cr Cr Cr Si Cr Cr Cr Si Cr Cr Cr Si Cr Cr Cr Si Cr Cr Cr Si Cr Cr Cr Si Cr Cr Cr Si Cr Cr Cr Si Cr Cr Cr Si Cr Cr Cr Si Cr Cr Cr Si Cr Cr Cr Si Cr Cr Cr Si Cr Cr Cr Si Cr Cr Cr Si Cr Cr Cr Si Cr", "substrate_atoms": 96, "positions_from_the_learned_potential_A": [[2.03, 4.4, 7.14], [3.63, 1.01, 6.73], [2.63, 2.39, 8.08], [0.03, 0.04, 8.13], [0.97, 1.59, 9.33], [4.34, 3.27, 9.47], [1.74, 0.68, 11.32], [3.43, 4.04, 11.48], [5.0, 4.94, 12.67], [2.56, 2.42, 12.71], [4.12, 1.52, 13.9], [0.77, 3.2, 14.06], [3.2, 0.77, 15.92], [1.52, 4.12, 16.07], [2.42, 2.56, 17.26], [4.94, 5.0, 17.3], [4.03, 3.42, 18.54], [0.63, 1.78, 18.61], [3.12, 4.1, 20.66], [1.39, 0.99, 20.63], [0.11, 9.58, 21.54], [2.17, 2.35, 22.17], [0.76, 3.68, 23.37], [4.54, 2.25, 23.07], [2.03, 9.44, 7.14], [3.63, 6.05, 6.73], [2.63, 7.43, 8.08], [0.03, 5.07, 8.13], [0.97, 6.63, 9.33], [4.34, 8.3, 9.47], [1.74, 5.72, 11.32], [3.43, 9.07, 11.48], [5.0, 9.98, 12.67], [2.56, 7.46, 12.71], [4.12, 6.56, 13.9], [0.77, 8.24, 14.06], [3.2, 5.81, 15.92], [1.52, 9.16, 16.07], [2.42, 7.6, 17.26], [4.94, 10.03, 17.3], [4.08, 8.45, 18.45], [0.71, 6.75, 18.65], [3.23, 9.63, 20.23], [1.66, 6.02, 20.66], [0.08, 5.48, 22.09], [2.83, 7.68, 21.54], [1.47, 8.61, 22.97], [4.46, 7.07, 23.1], [7.07, 4.4, 7.14], [8.67, 1.01, 6.73], [7.67, 2.39, 8.08], [5.07, 0.04, 8.13], [6.01, 1.59, 9.33], [9.38, 3.27, 9.47], [6.78, 0.68, 11.32], [8.47, 4.04, 11.48], [10.03, 4.94, 12.67], [7.6, 2.42, 12.71], [9.16, 1.52, 13.9], [5.81, 3.2, 14.06], [8.24, 0.77, 15.92], [6.56, 4.12, 16.07], [7.46, 2.56, 17.26], [9.98, 5.0, 17.3], [9.07, 3.48, 18.53], [5.76, 1.77, 18.66], [8.45, 4.47, 20.64], [6.9, 1.06, 20.63], [4.94, 0.68, 21.42], [7.97, 2.56, 21.93], [6.74, 3.52, 23.44], [8.82, 0.26, 23.22], [7.07, 9.44, 7.14], [8.67, 6.05, 6.73], [7.67, 7.43, 8.08], [5.07, 5.07, 8.13], [6.01, 6.63, 9.33], [9.38, 8.3, 9.47], [6.78, 5.72, 11.32], [8.47, 9.07, 11.48], [10.03, 9.98, 12.67], [7.6, 7.46, 12.71], [9.16, 6.56, 13.9], [5.81, 8.24, 14.06], [8.24, 5.81, 15.92], [6.56, 9.16, 16.07], [7.46, 7.6, 17.26], [9.98, 10.03, 17.3], [9.09, 8.42, 18.46], [5.75, 6.72, 18.69], [8.12, 9.12, 20.44], [6.52, 5.87, 20.74], [4.88, 5.01, 21.9], [6.86, 7.74, 21.83], [4.73, 9.72, 23.37], [8.68, 7.26, 23.12], [6.72, 6.06, 36.24], [4.56, 7.14, 36.24], [8.67, 7.6, 36.47], [6.65, 8.62, 35.47], [8.17, 6.62, 34.2], [7.15, 4.56, 34.2], [5.65, 6.6, 34.16], [6.65, 8.61, 33.14], [6.66, 6.09, 31.99], [4.63, 7.11, 31.99], [8.67, 7.61, 31.99], [6.65, 8.61, 30.89], [8.16, 6.6, 29.78], [7.16, 4.58, 29.78], [5.64, 6.6, 29.78], [6.64, 8.61, 28.68], [6.65, 6.1, 27.57], [4.65, 7.1, 27.55], [8.67, 7.63, 27.58], [6.65, 8.61, 26.37], [8.16, 6.57, 25.5], [7.23, 4.67, 25.38], [5.68, 6.58, 25.29], [6.61, 8.58, 24.13], [2.69, 8.07, 36.24], [0.53, 9.15, 36.24], [4.64, 9.62, 36.47], [2.62, 0.56, 35.47], [4.14, 8.63, 34.2], [3.12, 6.58, 34.2], [1.62, 8.61, 34.16], [2.62, 0.55, 33.14], [2.64, 8.1, 31.99], [0.6, 9.12, 31.99], [4.64, 9.62, 31.99], [2.62, 0.55, 30.89], [4.13, 8.61, 29.78], [3.13, 6.6, 29.78], [1.62, 8.61, 29.78], [2.63, 0.55, 28.69], [2.63, 8.1, 27.57], [0.61, 9.12, 27.57], [4.63, 9.62, 27.54], [2.61, 0.56, 26.34], [4.11, 8.52, 25.38], [3.13, 6.58, 25.4], [1.64, 8.61, 25.36], [2.64, 0.46, 24.12], [4.71, 2.03, 36.24], [2.54, 3.11, 36.24], [6.65, 3.58, 36.47], [4.64, 4.59, 35.47], [6.16, 2.59, 34.2], [5.13, 0.53, 34.2], [3.63, 2.57, 34.16], [4.64, 4.58, 33.14], [4.65, 2.06, 31.99], [2.61, 3.08, 31.99], [6.65, 3.58, 31.99], [4.64, 4.58, 30.89], [6.15, 2.57, 29.78], [5.14, 0.55, 29.78], [3.63, 2.57, 29.78], [4.64, 4.58, 28.67], [4.62, 2.08, 27.57], [2.63, 3.07, 27.56], [6.66, 3.59, 27.54], [4.64, 4.59, 26.4], [6.11, 2.5, 25.4], [5.15, 0.62, 25.39], [3.59, 2.62, 25.32], [4.8, 4.59, 24.13], [0.68, 4.04, 36.24], [8.59, 5.12, 36.24], [2.62, 5.59, 36.47], [0.61, 6.6, 35.47], [2.13, 4.6, 34.2], [1.1, 2.55, 34.2], [9.67, 4.58, 34.16], [0.61, 6.6, 33.14], [0.62, 4.07, 31.99], [8.66, 5.09, 31.99], [2.62, 5.59, 31.99], [0.61, 6.6, 30.89], [2.12, 4.58, 29.78], [1.11, 2.57, 29.78], [9.67, 4.58, 29.78], [0.61, 6.6, 28.7], [0.6, 4.08, 27.57], [8.67, 5.1, 27.6], [2.62, 5.57, 27.55], [0.62, 6.62, 26.4], [2.06, 4.57, 25.28], [1.08, 2.57, 25.43], [9.66, 4.64, 25.38], [0.76, 6.61, 24.21], [8.74, 0.01, 36.24], [6.57, 1.09, 36.24], [0.61, 1.56, 36.47], [8.67, 2.57, 35.47], [0.11, 0.57, 34.2], [9.16, 8.59, 34.2], [7.66, 0.55, 34.16], [8.67, 2.57, 33.14], [8.68, 0.05, 31.99], [6.64, 1.06, 31.99], [0.61, 1.56, 31.99], [8.67, 2.57, 30.89], [0.1, 0.55, 29.78], [9.17, 8.61, 29.78], [7.66, 0.55, 29.78], [8.66, 2.57, 28.69], [8.65, 0.06, 27.55], [6.65, 1.06, 27.58], [0.61, 1.56, 27.59], [8.68, 2.57, 26.41], [0.07, 0.52, 25.46], [9.18, 8.66, 25.38], [7.61, 0.57, 25.3], [8.82, 2.63, 24.23]], "relaxed_positions_A": [[2.03, 4.4, 7.14], [3.63, 1.01, 6.73], [2.63, 2.39, 8.08], [0.03, 0.04, 8.13], [0.97, 1.59, 9.33], [4.34, 3.27, 9.47], [1.74, 0.68, 11.32], [3.43, 4.04, 11.48], [5.0, 4.94, 12.67], [2.56, 2.42, 12.71], [4.12, 1.52, 13.9], [0.77, 3.2, 14.06], [3.2, 0.77, 15.92], [1.52, 4.12, 16.07], [2.42, 2.56, 17.26], [4.94, 5.0, 17.3], [4.02, 3.43, 18.54], [0.63, 1.78, 18.61], [3.12, 4.13, 20.64], [1.38, 1.0, 20.66], [0.1, 9.6, 21.57], [2.2, 2.39, 22.15], [0.83, 3.67, 23.38], [4.5, 2.24, 23.14], [2.03, 9.44, 7.14], [3.63, 6.05, 6.73], [2.63, 7.43, 8.08], [0.03, 5.07, 8.13], [0.97, 6.63, 9.33], [4.34, 8.3, 9.47], [1.74, 5.72, 11.32], [3.43, 9.07, 11.48], [5.0, 9.98, 12.67], [2.56, 7.46, 12.71], [4.12, 6.56, 13.9], [0.77, 8.24, 14.06], [3.2, 5.81, 15.92], [1.52, 9.16, 16.07], [2.42, 7.6, 17.26], [4.94, 10.03, 17.3], [4.06, 8.46, 18.47], [0.71, 6.76, 18.67], [3.25, 9.64, 20.28], [1.64, 6.04, 20.7], [0.07, 5.49, 22.16], [2.83, 7.69, 21.58], [1.45, 8.61, 22.99], [4.35, 6.99, 23.2], [7.07, 4.4, 7.14], [8.67, 1.01, 6.73], [7.67, 2.39, 8.08], [5.07, 0.04, 8.13], [6.01, 1.59, 9.33], [9.38, 3.27, 9.47], [6.78, 0.68, 11.32], [8.47, 4.04, 11.48], [10.03, 4.94, 12.67], [7.6, 2.42, 12.71], [9.16, 1.52, 13.9], [5.81, 3.2, 14.06], [8.24, 0.77, 15.92], [6.56, 4.12, 16.07], [7.46, 2.56, 17.26], [9.98, 5.0, 17.3], [9.05, 3.48, 18.54], [5.75, 1.77, 18.65], [8.43, 4.49, 20.66], [6.9, 1.12, 20.66], [4.97, 0.68, 21.5], [7.98, 2.59, 22.0], [6.75, 3.54, 23.52], [8.84, 0.21, 23.3], [7.07, 9.44, 7.14], [8.67, 6.05, 6.73], [7.67, 7.43, 8.08], [5.07, 5.07, 8.13], [6.01, 6.63, 9.33], [9.38, 8.3, 9.47], [6.78, 5.72, 11.32], [8.47, 9.07, 11.48], [10.03, 9.98, 12.67], [7.6, 7.46, 12.71], [9.16, 6.56, 13.9], [5.81, 8.24, 14.06], [8.24, 5.81, 15.92], [6.56, 9.16, 16.07], [7.46, 7.6, 17.26], [9.98, 10.03, 17.3], [9.08, 8.43, 18.47], [5.75, 6.72, 18.7], [8.09, 9.16, 20.44], [6.49, 5.9, 20.79], [4.9, 4.93, 21.96], [6.9, 7.77, 21.9], [4.72, 9.7, 23.43], [8.71, 7.31, 23.2], [6.73, 6.06, 36.33], [4.56, 7.14, 36.32], [8.67, 7.6, 36.55], [6.66, 8.62, 35.56], [8.18, 6.62, 34.28], [7.15, 4.56, 34.29], [5.65, 6.6, 34.25], [6.66, 8.61, 33.23], [6.67, 6.09, 32.07], [4.63, 7.11, 32.07], [8.67, 7.61, 32.07], [6.66, 8.61, 30.98], [8.17, 6.6, 29.86], [7.16, 4.58, 29.86], [5.65, 6.6, 29.86], [6.65, 8.62, 28.75], [6.65, 6.11, 27.66], [4.65, 7.1, 27.63], [8.67, 7.63, 27.65], [6.64, 8.61, 26.46], [8.17, 6.56, 25.56], [7.26, 4.69, 25.43], [5.7, 6.58, 25.35], [6.62, 8.57, 24.19], [2.7, 8.07, 36.33], [0.53, 9.15, 36.32], [4.64, 9.62, 36.55], [2.63, 0.56, 35.56], [4.15, 8.63, 34.28], [3.12, 6.58, 34.29], [1.62, 8.61, 34.25], [2.63, 0.55, 33.23], [2.64, 8.1, 32.07], [0.6, 9.12, 32.07], [4.64, 9.62, 32.07], [2.63, 0.55, 30.98], [4.14, 8.61, 29.86], [3.13, 6.6, 29.86], [1.62, 8.61, 29.86], [2.63, 0.55, 28.75], [2.63, 8.1, 27.65], [0.62, 9.12, 27.64], [4.64, 9.62, 27.61], [2.63, 0.54, 26.45], [4.1, 8.5, 25.45], [3.15, 6.59, 25.48], [1.64, 8.6, 25.4], [2.65, 0.44, 24.22], [4.71, 2.03, 36.33], [2.55, 3.11, 36.32], [6.66, 3.58, 36.55], [4.64, 4.59, 35.56], [6.16, 2.59, 34.28], [5.14, 0.53, 34.29], [3.64, 2.57, 34.25], [4.64, 4.58, 33.23], [4.65, 2.06, 32.07], [2.62, 3.08, 32.07], [6.66, 3.58, 32.07], [4.64, 4.58, 30.98], [6.15, 2.57, 29.86], [5.15, 0.55, 29.86], [3.63, 2.57, 29.86], [4.65, 4.58, 28.75], [4.63, 2.07, 27.65], [2.63, 3.07, 27.63], [6.66, 3.59, 27.61], [4.65, 4.58, 26.49], [6.11, 2.51, 25.45], [5.15, 0.62, 25.44], [3.58, 2.6, 25.39], [4.72, 4.6, 24.23], [0.68, 4.04, 36.33], [8.59, 5.12, 36.32], [2.63, 5.59, 36.55], [0.61, 6.6, 35.56], [2.13, 4.6, 34.28], [1.11, 2.55, 34.29], [9.68, 4.58, 34.25], [0.61, 6.6, 33.23], [0.63, 4.07, 32.07], [8.66, 5.09, 32.07], [2.63, 5.59, 32.07], [0.61, 6.6, 30.98], [2.12, 4.58, 29.86], [1.12, 2.57, 29.86], [9.68, 4.58, 29.86], [0.62, 6.6, 28.76], [0.62, 4.08, 27.63], [8.67, 5.09, 27.68], [2.63, 5.57, 27.62], [0.63, 6.62, 26.48], [2.09, 4.55, 25.32], [1.05, 2.56, 25.45], [9.67, 4.65, 25.44], [0.78, 6.6, 24.26], [8.74, 0.01, 36.33], [6.58, 1.09, 36.32], [0.61, 1.56, 36.55], [8.67, 2.57, 35.56], [0.12, 0.57, 34.28], [9.17, 8.59, 34.29], [7.66, 0.55, 34.25], [8.67, 2.57, 33.23], [8.68, 0.04, 32.07], [6.65, 1.06, 32.07], [0.61, 1.56, 32.07], [8.67, 2.57, 30.98], [0.11, 0.55, 29.86], [9.18, 8.61, 29.86], [7.66, 0.55, 29.86], [8.67, 2.57, 28.76], [8.66, 0.06, 27.63], [6.66, 1.05, 27.65], [0.62, 1.56, 27.66], [8.67, 2.57, 26.5], [0.08, 0.51, 25.52], [9.19, 8.68, 25.44], [7.61, 0.57, 25.36], [8.86, 2.6, 24.29]], "largest_force_eV_per_A": 0.032}, "notes_on_the_results": {"warnings": ["The joined cell has rearranged, moving an atom of P in ZnP₂ by 1.7 Å, and another search could end elsewhere."]}, "run_times": ["structure search with the learned potential PET-MAD and D3 (216 atoms): 690 s on 16 vCPUs (AMD EPYC).", "r²SCAN+rVV10 potentials and edges of a bulk crystal in our DFT code (24 atoms): 7 s on 16 vCPUs (AMD EPYC).", "HSE06 band edges of a bulk crystal in our DFT code (24 atoms): 18 s on 60 vCPUs (AMD EPYC).", "r²SCAN+rVV10 relaxation of a slab in our DFT code, 5 runs (96 to 216 atoms): 69 to 1,850 s each on 16 vCPUs (Intel Xeon).", "r²SCAN+rVV10 single point of a slab in our DFT code, 2 runs (216 atoms): 412 to 689 s each on 60 vCPUs (Intel Xeon).", "r²SCAN+rVV10 single point of a slab in our DFT code, 3 runs (96 to 120 atoms): 150 to 293 s each on 16 vCPUs (Intel Xeon)."]}